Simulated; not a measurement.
{"formula": "LiCePo2", "space_group": "R-3m", "property": "band gap", "method": {"name": "HSE06, without phonons or spin–orbit coupling", "program": "dft", "known_error": "We have no test on such magnets, and in our tests on 44 magnetic insulators of 3d metals HSE06 missed the measured gap by 0.7 eV on average."}, "notes": ["Whether the gap is direct is judged in the zone of the magnetic cell, which is twice as large as the crystal's primitive cell and folds its bands.", "Spin–orbit coupling, which is left out, splits a partly filled f shell, and may change this gap markedly.", "The remaining notes are on the crystal's structure and ground state.", "One compound that might be among its lowest competing phases, Ce₁₀Po₁₉ (structure by analogy, space group P4_2/n, with 58 atoms in its primitive cell), went uncalculated, so the energy above the hull may be too low.", "Nearly all the compounds of Po from which the hull is built are copies of like elements' compounds, so a missing competing phase is likelier than usual.", "r²SCAN leaves the 4f electron of trivalent Ce at the Fermi level, which can make an insulator a metal. A partly filled 4f shell has several states in r²SCAN, and a calculation can end in one that is up to 0.1 eV per atom above the lowest.", "r²SCAN+rVV10 can choose the wrong magnetic order, or give one to a crystal that really has none."], "structure": {"cell": {"a": 4.588, "c": 21.631}, "sites": [["Li", "3a", 0, 0, 0], ["Ce", "3b", 0, 0, 0.5], ["Po", "6c", 0, 0, 0.255]], "relaxed_in": "r²SCAN+rVV10", "starting_structure": "a guess, made by putting other elements into another crystal's structure, with its cell estimated from like compounds, by learned potentials and a fit to DFT's volumes"}, "values": {"band_gap_eV": 1.37, "gap_type": "direct", "least_direct_gap_eV": 1.37, "band_gap_with_spin_orbit_eV": null}, "ground_state": {"method": "r²SCAN+rVV10", "program": "dft", "energy_above_hull_meV_per_atom": 1, "band_gap_eV": 0.98, "band_gap_with_spin_orbit_eV": 0.79, "magnetic_order": "antiferromagnetic"}, "notes_on_the_results": {"notes": ["HSE06 with spin–orbit coupling isn't set up here for magnets. The change that the coupling makes in r²SCAN+rVV10 would leave a gap of 1.18 eV, but what it does to this partly filled shell there needn't hold in HSE06."]}, "run_times": {"this_property": ["HSE06 single point with band energies, 2 runs (8 atoms, 45 k-points, bands at 8 k-points, spin-polarised): 6.0 to 13 min each on 16 vCPUs (Intel Xeon).", "PBEsol+U single point, with its SCF unconverged (8 atoms, 12 k-points, spin-polarised): 43 s on 4 vCPUs (Intel Xeon).", "PBEsol+U single point, 2 runs (8 atoms, 12 k-points, spin-polarised): 13 to 47 s each on 4 vCPUs (Intel Xeon).", "PBEsol+U search for the lowest filling of the orbitals (8 atoms, 12 k-points, spin-polarised, light settings): 32 s on 4 vCPUs (AMD EPYC).", "Together these used 5.2 vCPU-hours."]}}